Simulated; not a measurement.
{"material": "amorphous Si₅₆La₂₉Mg₁₅ oxynitride with 34% N", "family": "silicate, aluminate and oxynitride glasses", "design": {"Al": 0, "Mg": 15, "Sr": 0, "La": 29, "Y": 0, "Sc": 0, "Ta": 0, "Ti": 0, "nitrogen": 34}, "nominal_atomic_percent": {"Si": 22.79, "La": 11.8, "Mg": 6.1, "O": 39.14, "N": 20.16}, "method": "One small cell of this glass, which a learned potential quenched from the melt. r²SCAN in the DFT code relaxed the atoms without spin, in a cell whose volume the potential had set, and HSE06 was run on the result. A gap lies between a cell's highest filled and lowest empty levels at Γ, so tail and defect states count. The formation energy is from the elements' crystals and O₂ and N₂ molecules, with no correction. The quench is many orders of magnitude faster than any real melt's, and the glass has no hydrogen or pores, so a deposited film may be denser or lighter. This composition may crystallise, unmix or lose nitrogen when it is really melted.", "check_against_measurements": "None of these values has been checked against measurements.", "atoms_in_the_cell": {"La": 10, "Mg": 5, "N": 16, "O": 32, "Si": 18}, "shows_crystalline_order": false, "formation_energy_ev_per_atom": -2.532, "r2scan_gap_ev": 3.523, "hse06_gap_ev": 4.496, "relaxation": {"converged": true, "steps": 9, "energy_change_ev": -0.139, "largest_force_left_ev_per_angstrom": 0.046}, "structure_from_the_learned_potential": {"cubic_cell_side_angstrom": 10.312, "positions_angstrom": {"La": [[4.234, 4.565, 5.111], [10.032, 4.12, 3.675], [2.647, 8.48, 0.215], [5.605, 5.971, 2.063], [7.181, 2.068, 1.645], [8.295, 4.72, 7.203], [9.61, 0.265, 5.403], [2.282, 8.326, 4.391], [0.73, 4.899, 10.085], [4.994, 7.811, 6.935]], "Mg": [[4.241, 0.723, 4.163], [5.626, 1.747, 6.903], [9.316, 7.571, 3.396], [0.967, 0.919, 9.68], [1.625, 6.126, 7.103]], "N": [[3.717, 4.069, 0.02], [7.052, 0.962, 5.397], [8.326, 6.486, 1.398], [4.981, 9.242, 8.902], [1.105, 1.74, 6.408], [7.539, 8.516, 4.597], [1.728, 2.666, 8.987], [1.061, 0.172, 1.282], [9.245, 9.916, 7.84], [5.195, 6.496, 9.307], [1.746, 4.375, 1.98], [3.42, 9.735, 2.302], [6.891, 1.194, 8.68], [5.99, 0.17, 3.044], [2.133, 0.999, 3.98], [5.257, 8.211, 1.179]], "O": [[9.102, 0.784, 0.037], [0.753, 6.321, 3.606], [2.005, 3.712, 4.81], [7.126, 3.225, 3.594], [4.373, 3.948, 2.732], [9.446, 2.271, 8.247], [0.466, 4.424, 7.407], [2.99, 1.995, 1.523], [4.339, 1.657, 8.703], [4.976, 9.514, 5.28], [2.522, 6.185, 8.934], [1.374, 9.477, 8.881], [5.883, 6.282, 4.4], [3.291, 6.548, 2.99], [9.081, 8.924, 1.542], [9.244, 3.893, 1.405], [9.863, 7.743, 9.584], [9.105, 1.05, 2.687], [3.188, 6.645, 6.009], [3.897, 2.089, 5.647], [8.584, 5.997, 4.65], [1.404, 6.844, 1.134], [3.956, 4.204, 7.93], [7.02, 6.664, 6.665], [6.735, 4.277, 0.81], [8.894, 2.974, 5.48], [0.216, 8.952, 4.135], [5.397, 0.599, 0.626], [8.719, 5.008, 9.444], [0.469, 7.681, 7.096], [7.368, 8.236, 9.798], [6.392, 3.452, 6.157]], "Si": [[9.72, 0.142, 1.512], [3.211, 3.605, 1.643], [3.958, 5.392, 9.185], [5.741, 8.019, 9.881], [3.391, 2.976, 8.983], [8.546, 0.872, 8.693], [8.205, 4.947, 0.686], [7.279, 6.9, 5.048], [0.655, 2.768, 7.629], [7.34, 2.602, 5.061], [0.034, 8.702, 8.265], [1.861, 5.99, 2.451], [5.064, 9.754, 1.851], [5.477, 0.514, 9.292], [2.234, 2.136, 5.241], [6.505, 9.862, 4.552], [8.646, 7.797, 0.39], [2.289, 0.718, 2.315]]}}, "structure_relaxed_by_dft": {"cubic_cell_side_angstrom": 10.312, "positions_angstrom": {"La": [[4.197, 4.59, 5.113], [10.018, 4.077, 3.712], [2.627, 8.454, 0.197], [5.653, 6.013, 2.129], [7.135, 2.08, 1.654], [8.254, 4.693, 7.27], [9.554, 0.214, 5.391], [2.285, 8.322, 4.396], [0.778, 4.823, 10.117], [5.072, 7.827, 6.89]], "Mg": [[4.219, 0.771, 4.153], [5.585, 1.766, 6.885], [9.361, 7.535, 3.312], [0.964, 0.891, 9.629], [1.591, 6.149, 7.11]], "N": [[3.687, 4.047, 0.008], [6.996, 0.973, 5.402], [8.383, 6.51, 1.433], [5.024, 9.243, 8.871], [1.034, 1.733, 6.359], [7.514, 8.547, 4.651], [1.722, 2.657, 8.935], [1.044, 0.209, 1.246], [9.25, 9.943, 7.858], [5.15, 6.505, 9.309], [1.781, 4.312, 2.029], [3.393, 9.716, 2.297], [6.89, 1.233, 8.689], [5.964, 0.187, 3.032], [2.12, 1.038, 3.943], [5.253, 8.209, 1.168]], "O": [[9.085, 0.845, 0.043], [0.77, 6.286, 3.61], [2.022, 3.74, 4.854], [7.185, 3.235, 3.596], [4.44, 3.888, 2.712], [9.439, 2.3, 8.26], [0.42, 4.425, 7.383], [3.04, 1.958, 1.49], [4.334, 1.637, 8.674], [4.911, 9.529, 5.26], [2.486, 6.135, 8.919], [1.414, 9.473, 8.827], [5.894, 6.309, 4.459], [3.324, 6.474, 3.059], [9.055, 8.971, 1.515], [9.271, 3.904, 1.428], [9.898, 7.778, 9.598], [9.095, 1.06, 2.702], [3.204, 6.656, 6.062], [3.865, 2.088, 5.648], [8.599, 6.012, 4.597], [1.478, 6.776, 1.166], [3.957, 4.192, 7.921], [7.106, 6.641, 6.681], [6.763, 4.337, 0.86], [8.86, 2.974, 5.521], [0.227, 8.918, 4.118], [5.362, 0.598, 0.614], [8.75, 5.041, 9.482], [0.457, 7.719, 7.068], [7.372, 8.188, 9.776], [6.369, 3.469, 6.148]], "Si": [[9.703, 0.18, 1.5], [3.252, 3.561, 1.652], [3.94, 5.382, 9.173], [5.74, 8.015, 9.873], [3.388, 2.963, 8.969], [8.548, 0.892, 8.715], [8.241, 4.971, 0.72], [7.324, 6.911, 5.059], [0.625, 2.772, 7.59], [7.322, 2.608, 5.071], [0.037, 8.724, 8.261], [1.903, 5.927, 2.493], [5.038, 9.75, 1.84], [5.489, 0.516, 9.287], [2.201, 2.142, 5.231], [6.458, 9.875, 4.547], [8.663, 7.812, 0.384], [2.28, 0.713, 2.292]]}}, "run_times": ["a learned potential's quench at 7 K/ps in LAMMPS, 4 melts to a run, 4 runs (398 to 403 atoms): 4,388 to 4,665 s each on 4 vCPUs (AMD EPYC).", "a learned potential's quench of 6 small cells in LAMMPS (81 atoms): 245 s on 4 vCPUs (AMD EPYC).", "r²SCAN relaxation, 6 runs (81 atoms): 33 to 94 s each on 16 vCPUs (AMD EPYC, Intel Xeon).", "r²SCAN single point, 6 runs (81 atoms): 5 to 16 s each on 16 vCPUs (AMD EPYC, Intel Xeon).", "HSE06 single point, 6 runs (81 atoms): 12 to 20 s each on 16 vCPUs (AMD EPYC, Intel Xeon)."]}